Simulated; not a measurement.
{"subject": "Diffusion of N along the Σ5 (210)[001] symmetric tilt boundary of Ag (fcc)", "series": ["Solutes and the host's own atoms diffusing along the Σ5 (210)[001] symmetric tilt boundary of Ag (fcc), in which the moving element changes", "Diffusion of N along grain boundaries of Ag (fcc), in which the boundary changes", "Diffusion of N along the Σ5 (210)[001] symmetric tilt boundary of metals, in which the host changes"], "method": "Plane-wave PAW r²SCAN, at a cutoff of 510 eV, with no spin–orbit coupling, zero-point energy, tunnelling or entropy. The periodic cell has 116 sites and one defect, 8.2 Å from its images. Its size is fixed, as are the atoms at its second boundary, 13.6 Å away. The perfect crystal's cell has 108 sites, and meshes that are about as dense. A learned potential proposed the defect's forms and the hops between them, some of several atoms at once, within about 4.5 Å of the boundary. An optimiser of ours then relaxed on r²SCAN's forces the forms that might be lowest, and the forms and saddles of the lowest routes, aiming at 0.03 eV/Å, on 5 k-points and with a Gaussian smearing of 0.25 eV. Those runs had no spin. Hops in which atoms pass from site to site in a ring round the cell were left out. Each relaxed hop was traced from end to end, in steps that move no atom by more than about 1 Å, so a short one may have no points but its ends and its top. No frequencies were calculated. Each energy is a single point on 27 k-points, with a search for lower electronic states, extrapolated from a smearing of 0.15 eV. There the program solves a few k-points and interpolates to the rest, and the search's trials take a coarser mesh. The other methods are such single points on r²SCAN's deciding structures, on 27 k-points, scaled to their own volume of Ag: PBEsol (480 eV, lengths × 0.9869) and RPBE (480 eV, lengths × 1.0255). Lengths, charges and moments are r²SCAN's. A route is a chain of hops that carries N on without end, at least partly along the named direction, and its migration barrier is its highest point over that defect's lowest form. Each activation energy counts from the lowest state in its own cell, so where the boundary binds the mover it can have a higher one than the crystal and still carry more. An activation energy adds the cost of forming that defect from the lowest state of N in the same cell, with the host's atoms taken from or given to the perfect crystal. N was made to travel only as an interstitial.", "known_errors": "In random cases without a gap, a second search, twice as hard and on another potential, changed the easiest direction's value by 0.03 eV on average (2% of the mean value), and by over 0.1 eV in 4 of 32, and the other direction's by 0.02 eV on average (1% of the mean value), and by over 0.1 eV in 3 of 32. In tests, mostly of metals' grain boundaries, a new search in a cell of about twice the area changed the easiest direction's value by 0.15 eV on average (8% of the mean value), and by over 0.1 eV in 7 of 12, and the other direction's by 0.13 eV on average (6% of the mean value), and by over 0.1 eV in 3 of 11. One ordered boundary or interface at 0 K isn't a real one, which is more disordered and has many routes.", "lab_check": "This sort missed its lab check, of activation energies in metals. Differences between guests in one metal were off by 0.41 eV, or 148% of their measured size. Differences between metals' self-diffusion were off by 0.50 eV, or 54% of their measured size. Most guests' measurements are of the triple product, which includes segregation, and were compared with the route's top over the guest in the perfect crystal. The median of three of our higher-energy boundaries stood for a polycrystal. Each was taken in its easiest direction, though a real polycrystal needs the harder ones too.", "clean_boundary": {"method": "r²SCAN", "crystal": "fcc", "sigma": 5, "disorientation_deg": 36.87, "energy_J_m2": 0.581, "excess_volume_A": 0.32, "work_of_separation_J_m2": 1.65, "roomiest_hole_radius_A": 2.2, "roomiest_hole_radius_in_the_bulk_A": 2.05, "repeat_in_coincidence_cells": 4, "found_by": "A search of 2,314 trials on interatomic potentials, ranked by the learned PET-MAD, varied the grains' slide, the boundary's number of atoms and its repeat, at the crystal's composition. r²SCAN relaxed the lowest candidates, and this is the lowest of those that ended soundly, or the simplest that ties with it. Another form lies within 3% of its energy."}, "in_the_perfect_crystal": [{"defect": "N on a site", "searched": {"PET-MAD": {"starts": 5, "forms": 1}, "r²SCAN": {"forms": 1}}, "forms": [{"form": "A", "N": {"neighbours_A": {"Ag": [2.17, 2.17, 2.17, 2.17, 2.27]}, "next_atom_beyond_those_A": 3.43, "Voronoi_volume_A3": 14.5, "from_the_nearest_Ag_site_A": 1.85, "Bader_charge_e": -0.98}, "over_the_lowest_form_eV": {"r²SCAN": 0.0}}], "lowest_form_over_the_lowest_state_of_N_here_eV": {"r²SCAN": 0.69, "PBEsol": 0.73, "RPBE": 0.52}}, {"defect": "N as an interstitial", "searched": {"PET-MAD": {"starts": 23, "forms": 2, "paths": 7}, "r²SCAN": {"forms": 2, "paths": 1, "further_tops_looked_at": 1}}, "forms": [{"form": "A", "N": {"neighbours_A": {"Ag": [2.2, 2.2, 2.2, 2.2, 2.2, 2.21]}, "next_atom_beyond_those_A": 3.58, "Voronoi_volume_A3": 10.7, "Bader_charge_e": -1.04}, "over_the_lowest_form_eV": {"r²SCAN": 0.0}}, {"form": "B", "N": {"neighbours_A": {"Ag": [2.07, 2.07, 2.07, 2.08]}, "next_atom_beyond_those_A": 3.4, "Voronoi_volume_A3": 13.0, "Bader_charge_e": -0.96}, "over_the_lowest_form_eV": {"r²SCAN": 0.61}}], "lowest_form_over_the_lowest_state_of_N_here_eV": {"r²SCAN": 0.0, "PBEsol": 0.0, "RPBE": 0.0}, "main_hops": [{"hop": 1, "between_forms": ["B", "A"], "atoms_that_move_A": [["N", 1.75]], "N_at_the_top": {"neighbours_A": {"Ag": [2.06, 2.06, 2.06, 2.23]}, "next_atom_beyond_those_A": 2.97, "Voronoi_volume_A3": 12.6, "Bader_charge_e": -0.97}, "top_over_its_two_ends_eV": {"r²SCAN": [0.03, 0.63]}, "top_over_the_lowest_form_eV": {"r²SCAN": 0.63}}], "lowest_route_in_any_direction": {"hops_in_a_repeat": 2, "repeat_A": 2.9, "highest_hop": 1, "migration_barrier_eV": {"r²SCAN": 0.63, "PBEsol": 0.66, "RPBE": 0.5}}}], "at_the_boundary": [{"defect": "N on a site", "searched": {"PET-MAD": {"starts": 35, "forms": 22}, "r²SCAN": {"forms": 8}}, "forms": [{"form": "A", "N": {"height_A": 0.86, "neighbours_A": {"Ag": [2.32, 2.33, 2.37, 2.44, 2.5, 2.53, 2.63]}, "next_atom_beyond_those_A": 2.92, "Voronoi_volume_A3": 13.0, "from_the_nearest_Ag_site_A": 0.34, "Bader_charge_e": -0.97}, "host_atoms_well_off_their_sites": 1, "over_the_lowest_form_eV": {"r²SCAN": 0.0}}, {"form": "B", "N": {"height_A": 0.94, "neighbours_A": {"Ag": [2.21, 2.24, 2.24, 2.28, 2.31]}, "next_atom_beyond_those_A": 2.89, "Voronoi_volume_A3": 13.2, "from_the_nearest_Ag_site_A": 1.11, "Bader_charge_e": -0.98}, "host_atoms_well_off_their_sites": 1, "over_the_lowest_form_eV": {"r²SCAN": 0.04}}, {"form": "C", "N": {"height_A": 0.93, "neighbours_A": {"Ag": [2.27, 2.29, 2.31, 2.34, 2.37, 2.44]}, "next_atom_beyond_those_A": 3.08, "Voronoi_volume_A3": 12.7, "from_the_nearest_Ag_site_A": 0.78, "Bader_charge_e": -0.98}, "host_atoms_well_off_their_sites": 1, "over_the_lowest_form_eV": {"r²SCAN": 0.07}}, {"form": "D", "N": {"height_A": 0.93, "neighbours_A": {"Ag": [2.26, 2.3, 2.3, 2.34, 2.37, 2.44]}, "next_atom_beyond_those_A": 3.12, "Voronoi_volume_A3": 12.7, "from_the_nearest_Ag_site_A": 0.81, "Bader_charge_e": -0.98}, "host_atoms_well_off_their_sites": 1, "over_the_lowest_form_eV": {"r²SCAN": 0.07}}, {"form": "E", "N": {"height_A": 2.21, "neighbours_A": {"Ag": [2.2, 2.25, 2.27, 2.29, 2.29]}, "next_atom_beyond_those_A": 2.95, "Voronoi_volume_A3": 13.1, "from_the_nearest_Ag_site_A": 1.05, "Bader_charge_e": -0.98}, "host_atoms_well_off_their_sites": 1, "over_the_lowest_form_eV": {"r²SCAN": 0.12}}, {"form": "F", "N": {"height_A": 1.11, "neighbours_A": {"Ag": [2.24, 2.29, 2.3, 2.35, 2.36, 2.39]}, "next_atom_beyond_those_A": 3.52, "Voronoi_volume_A3": 14.0, "from_the_nearest_Ag_site_A": 1.51, "Bader_charge_e": -0.99}, "host_atoms_well_off_their_sites": 2, "over_the_lowest_form_eV": {"r²SCAN": 0.14}}, {"form": "G", "N": {"height_A": 1.1, "neighbours_A": {"Ag": [2.24, 2.3, 2.31, 2.33, 2.34, 2.4]}, "next_atom_beyond_those_A": 3.54, "Voronoi_volume_A3": 14.0, "from_the_nearest_Ag_site_A": 1.6, "Bader_charge_e": -0.99}, "over_the_lowest_form_eV": {"r²SCAN": 0.14}}], "lowest_form_over_the_lowest_state_of_N_here_eV": {"r²SCAN": 0.19, "PBEsol": 0.13, "RPBE": 0.13}}, {"defect": "N as an interstitial", "searched": {"PET-MAD": {"starts": 139, "forms": 91, "paths": 819}, "r²SCAN": {"forms": 30, "paths": 16, "further_tops_looked_at": 95}}, "forms": [{"form": "A", "N": {"height_A": 2.09, "neighbours_A": {"Ag": [2.21, 2.28, 2.34, 2.35, 2.45, 2.46, 2.49]}, "next_atom_beyond_those_A": 3.21, "Voronoi_volume_A3": 12.1, "Bader_charge_e": -1.01}, "over_the_lowest_form_eV": {"r²SCAN": 0.0}}, {"form": "B", "N": {"height_A": 0.94, "neighbours_A": {"Ag": [2.25, 2.29, 2.29, 2.3, 2.3, 2.31]}, "next_atom_beyond_those_A": 3.08, "Voronoi_volume_A3": 12.1, "Bader_charge_e": -1.01}, "over_the_lowest_form_eV": {"r²SCAN": 0.01}}, {"form": "C", "N": {"height_A": 0.95, "neighbours_A": {"Ag": [2.24, 2.28, 2.29, 2.3, 2.3, 2.31]}, "next_atom_beyond_those_A": 3.09, "Voronoi_volume_A3": 12.1, "Bader_charge_e": -1.01}, "host_atoms_well_off_their_sites": 2, "over_the_lowest_form_eV": {"r²SCAN": 0.01}}, {"form": "D", "N": {"height_A": 0.94, "neighbours_A": {"Ag": [2.24, 2.28, 2.3, 2.3, 2.3, 2.31]}, "next_atom_beyond_those_A": 3.08, "Voronoi_volume_A3": 12.1, "Bader_charge_e": -1.01}, "over_the_lowest_form_eV": {"r²SCAN": 0.01}}, {"form": "E", "N": {"height_A": 1.17, "neighbours_A": {"Ag": [2.24, 2.29, 2.29, 2.3, 2.39, 2.42]}, "next_atom_beyond_those_A": 3.05, "Voronoi_volume_A3": 12.5, "Bader_charge_e": -0.99}, "over_the_lowest_form_eV": {"r²SCAN": 0.02}}, {"form": "F", "N": {"height_A": 0.94, "neighbours_A": {"Ag": [2.25, 2.28, 2.29, 2.3, 2.3, 2.31]}, "next_atom_beyond_those_A": 3.09, "Voronoi_volume_A3": 12.1, "Bader_charge_e": -1.01}, "host_atoms_well_off_their_sites": 2, "over_the_lowest_form_eV": {"r²SCAN": 0.03}}, {"form": "G", "N": {"height_A": 0.86, "neighbours_A": {"Ag": [2.23, 2.3, 2.36, 2.36, 2.37, 2.38, 2.7]}, "next_atom_beyond_those_A": 3.34, "Voronoi_volume_A3": 12.4, "Bader_charge_e": -0.99}, "host_atoms_well_off_their_sites": 2, "over_the_lowest_form_eV": {"r²SCAN": 0.05}}, {"form": "H", "N": {"height_A": 0.63, "neighbours_A": {"Ag": [2.2, 2.25, 2.26, 2.26, 2.33, 2.42]}, "next_atom_beyond_those_A": 2.92, "Voronoi_volume_A3": 12.3, "Bader_charge_e": -0.99}, "host_atoms_well_off_their_sites": 7, "over_the_lowest_form_eV": {"r²SCAN": 0.17}}, {"form": "I", "N": {"height_A": 0.63, "neighbours_A": {"Ag": [2.2, 2.26, 2.26, 2.26, 2.34, 2.41]}, "next_atom_beyond_those_A": 2.94, "Voronoi_volume_A3": 12.3, "Bader_charge_e": -0.99}, "over_the_lowest_form_eV": {"r²SCAN": 0.18}}, {"form": "J", "N": {"height_A": 0.62, "neighbours_A": {"Ag": [2.2, 2.26, 2.26, 2.27, 2.34, 2.41]}, "next_atom_beyond_those_A": 2.93, "Voronoi_volume_A3": 12.3, "Bader_charge_e": -0.99}, "host_atoms_well_off_their_sites": 2, "over_the_lowest_form_eV": {"r²SCAN": 0.2}}, {"form": "K", "N": {"height_A": 0.2, "neighbours_A": {"Ag": [2.15, 2.17, 2.2, 2.21, 2.26]}, "next_atom_beyond_those_A": 2.83, "Voronoi_volume_A3": 12.9, "Bader_charge_e": -0.99}, "host_atoms_well_off_their_sites": 3, "over_the_lowest_form_eV": {"r²SCAN": 0.21}}, {"form": "L", "N": {"height_A": 2.16, "neighbours_A": {"Ag": [2.14, 2.15, 2.15, 2.17, 2.25]}, "next_atom_beyond_those_A": 3.37, "Voronoi_volume_A3": 12.7, "Bader_charge_e": -1.0}, "over_the_lowest_form_eV": {"r²SCAN": 0.35}}], "lowest_form_over_the_lowest_state_of_N_here_eV": {"r²SCAN": 0.0, "PBEsol": 0.0, "RPBE": 0.0}, "main_hops": [{"hop": 1, "between_forms": ["H", "K"], "atoms_that_move_A": [["Ag", 1.56], ["N", 1.37], ["Ag", 1.19], ["Ag", 0.83]], "N_at_the_top": {"height_A": 0.46, "neighbours_A": {"Ag": [2.17, 2.2, 2.21, 2.24, 2.67, 2.71, 2.72]}, "next_atom_beyond_those_A": 3.27, "Voronoi_volume_A3": 12.8, "Bader_charge_e": -0.97}, "top_over_its_two_ends_eV": {"r²SCAN": [0.11, 0.07]}, "top_over_the_lowest_form_eV": {"r²SCAN": 0.28}}, {"hop": 2, "between_forms": ["C", "D"], "atoms_that_move_A": [["N", 2.8], ["Ag", 1.45], ["Ag", 1.07], ["Ag", 0.82]], "N_at_the_top": {"height_A": 0.46, "neighbours_A": {"Ag": [2.17, 2.2, 2.21, 2.25, 2.65, 2.69, 2.74]}, "next_atom_beyond_those_A": 3.26, "Voronoi_volume_A3": 12.7, "Bader_charge_e": -0.97}, "top_over_its_two_ends_eV": {"r²SCAN": [0.28, 0.28]}, "top_over_the_lowest_form_eV": {"r²SCAN": 0.29}}, {"hop": 3, "between_forms": ["I", "B"], "atoms_that_move_A": [["N", 2.59]], "N_at_the_top": {"height_A": 0.47, "neighbours_A": {"Ag": [2.18, 2.19, 2.2, 2.23, 2.67, 2.72, 2.73]}, "next_atom_beyond_those_A": 3.29, "Voronoi_volume_A3": 12.8, "Bader_charge_e": -0.97}, "top_over_its_two_ends_eV": {"r²SCAN": [0.11, 0.28]}, "top_over_the_lowest_form_eV": {"r²SCAN": 0.29}}, {"hop": 4, "between_forms": ["D", "I"], "atoms_that_move_A": [["N", 2.6]], "N_at_the_top": {"height_A": 0.47, "neighbours_A": {"Ag": [2.16, 2.19, 2.2, 2.23]}, "next_atom_beyond_those_A": 2.7, "Voronoi_volume_A3": 12.8, "Bader_charge_e": -0.97}, "top_over_its_two_ends_eV": {"r²SCAN": [0.28, 0.11]}, "top_over_the_lowest_form_eV": {"r²SCAN": 0.29}}, {"hop": 5, "between_forms": ["F", "J"], "atoms_that_move_A": [["N", 2.6]], "N_at_the_top": {"height_A": 0.45, "neighbours_A": {"Ag": [2.17, 2.2, 2.21, 2.23]}, "next_atom_beyond_those_A": 2.67, "Voronoi_volume_A3": 12.8, "Bader_charge_e": -0.97}, "top_over_its_two_ends_eV": {"r²SCAN": [0.27, 0.11]}, "top_over_the_lowest_form_eV": {"r²SCAN": 0.31}}, {"hop": 6, "between_forms": ["B", "A"], "atoms_that_move_A": [["N", 2.48]], "N_at_the_top": {"height_A": 1.65, "neighbours_A": {"Ag": [2.13, 2.14, 2.17, 2.23]}, "next_atom_beyond_those_A": 2.76, "Voronoi_volume_A3": 13.1, "Bader_charge_e": -0.98}, "top_over_its_two_ends_eV": {"r²SCAN": [0.34, 0.35]}, "top_over_the_lowest_form_eV": {"r²SCAN": 0.35}}, {"hop": 7, "between_forms": ["L", "E"], "atoms_that_move_A": [["N", 1.36]], "N_at_the_top": {"height_A": 1.88, "neighbours_A": {"Ag": [2.16, 2.16, 2.18, 2.19, 2.38]}, "next_atom_beyond_those_A": 2.88, "Voronoi_volume_A3": 12.5, "Bader_charge_e": -1.0}, "top_over_its_two_ends_eV": {"r²SCAN": [0.02, 0.35]}, "top_over_the_lowest_form_eV": {"r²SCAN": 0.37}}, {"hop": 8, "between_forms": ["L", "A"], "atoms_that_move_A": [["N", 2.33]], "N_at_the_top": {"height_A": 2.21, "neighbours_A": {"Ag": [2.11, 2.12, 2.18, 2.18]}, "next_atom_beyond_those_A": 2.61, "Voronoi_volume_A3": 13.1, "Bader_charge_e": -0.99}, "top_over_its_two_ends_eV": {"r²SCAN": [0.04, 0.38]}, "top_over_the_lowest_form_eV": {"r²SCAN": 0.38}}], "lowest_route_along_[001]": {"highest_hop": 4, "migration_barrier_eV": {"r²SCAN": 0.29, "PBEsol": 0.27, "RPBE": 0.23}}, "lowest_route_along_[1-20]": {"hops_in_a_repeat": 12, "repeat_A": {"[001]": 0.0, "[1-20]": 9.18}, "highest_hop": 8, "migration_barrier_eV": {"r²SCAN": 0.38, "PBEsol": 0.42, "RPBE": 0.25}}}], "result": {"in the perfect crystal": {"carried_in_r²SCAN_by": "N as an interstitial", "activation_energy_eV": {"r²SCAN": 0.63, "PBEsol": 0.66, "RPBE": 0.5}}, "along [001]": {"carried_in_r²SCAN_by": "N as an interstitial", "activation_energy_eV": {"r²SCAN": 0.29, "PBEsol": 0.27, "RPBE": 0.23}}, "along [1-20]": {"carried_in_r²SCAN_by": "N as an interstitial", "activation_energy_eV": {"r²SCAN": 0.38, "PBEsol": 0.42, "RPBE": 0.25}}, "segregation_energy_eV_negative_if_bound": {"r²SCAN": -0.42, "PBEsol": -0.55, "RPBE": -0.29}, "easiest_top_over_the_lowest_state_in_the_perfect_crystal_eV": {"r²SCAN": -0.13, "PBEsol": -0.28, "RPBE": -0.07}, "easiest_direction_less_the_perfect_crystal_eV": {"r²SCAN": -0.34, "PBEsol": -0.39, "RPBE": -0.27}, "agreement": "The methods agree on the sign. In r²SCAN, PBEsol and RPBE the activation energy is lower along the boundary. They span 0.12 eV, or 31% of the largest.", "with_the_segregation_energy_counted": {"about": "That difference plus the segregation energy is the change in the activation energy of the flux of N, while it's dilute and in equilibrium with the perfect crystal. A strongly bound one soon fills its sites, and then gains less.", "easiest_direction_less_the_perfect_crystal_eV": {"r²SCAN": -0.76, "PBEsol": -0.94, "RPBE": -0.57}, "agreement": "The methods agree on the sign. In r²SCAN, PBEsol and RPBE that flux has a lower activation energy along the boundary. They span 0.37 eV, or 39% of the largest."}, "log10_rates": {"about": "The common logarithm of (kT/h) exp(−E/kT), per second, with that activation energy as E. The prefactor is assumed, and entropies and correlation are left out, so it may be off by a few powers of ten.", "at_100_C": {"easiest direction": {"r²SCAN": 9.0, "PBEsol": 9.2, "RPBE": 9.8, "spread": 0.8}, "perfect crystal": {"r²SCAN": 4.4, "PBEsol": 4.0, "RPBE": 6.1, "spread": 2.1}}, "at_400_C": {"easiest direction": {"r²SCAN": 11.0, "PBEsol": 11.1, "RPBE": 11.4, "spread": 0.4}, "perfect crystal": {"r²SCAN": 8.4, "PBEsol": 8.2, "RPBE": 9.4, "spread": 1.2}}}}, "structures": {"of": "N as an interstitial, at the boundary, relaxed in r²SCAN", "cell_A": [[8.2101, 0.0, 0.0], [0.0, 9.1792, 0.0], [0.0, 0.0, 27.2499]], "boundary_at_z_A": 13.62, "symbols": "Ag Ag Ag Ag Ag Ag Ag Ag Ag Ag Ag Ag Ag Ag Ag Ag Ag Ag Ag Ag Ag Ag Ag Ag Ag Ag Ag Ag Ag Ag Ag Ag Ag Ag Ag Ag Ag Ag Ag Ag Ag Ag Ag Ag Ag Ag Ag Ag Ag Ag Ag Ag Ag Ag Ag Ag Ag Ag Ag Ag Ag Ag Ag Ag Ag Ag Ag Ag Ag Ag Ag Ag Ag Ag Ag Ag Ag Ag Ag Ag Ag Ag Ag Ag Ag Ag Ag Ag Ag Ag Ag Ag Ag Ag Ag Ag Ag Ag Ag Ag Ag Ag Ag Ag Ag Ag Ag Ag Ag Ag Ag Ag Ag Ag Ag Ag N", "lowest_form_A": [[0.47, 8.31, 0.43], [5.67, 8.31, 0.44], [3.07, 3.77, 0.56], [7.18, 5.92, 0.77], [3.08, 6.4, 1.29], [1.12, 1.72, 1.3], [5.04, 1.73, 1.3], [5.04, 6.32, 25.95], [1.12, 6.31, 25.95], [3.08, 1.81, 25.96], [7.18, 1.33, 26.48], [3.07, 8.36, 26.69], [5.67, 3.72, 26.81], [0.47, 3.72, 26.82], [3.08, 9.09, 2.2], [5.16, 4.57, 2.22], [1.0, 4.58, 2.23], [7.18, 0.13, 2.44], [0.97, 7.32, 3.06], [7.19, 2.8, 3.08], [5.19, 7.32, 3.07], [3.08, 2.72, 3.18], [7.18, 5.52, 3.99], [3.08, 5.5, 4.01], [1.07, 0.9, 4.1], [5.09, 0.91, 4.1], [5.14, 3.66, 4.96], [3.08, 8.23, 4.96], [1.02, 3.66, 4.98], [7.18, 8.24, 5.02], [1.03, 6.42, 5.84], [5.13, 6.41, 5.85], [7.2, 1.81, 5.88], [3.07, 1.82, 5.93], [3.1, 4.57, 6.77], [7.17, 4.57, 6.78], [1.03, 9.14, 6.85], [5.13, 9.15, 6.83], [5.14, 2.71, 7.69], [3.08, 7.32, 7.71], [1.02, 2.72, 7.75], [7.19, 7.32, 7.72], [1.04, 5.47, 8.54], [5.13, 5.52, 8.62], [7.2, 0.87, 8.66], [3.06, 0.86, 8.68], [3.13, 3.63, 9.5], [7.13, 3.64, 9.51], [5.13, 8.24, 9.59], [1.03, 8.22, 9.63], [5.14, 1.82, 10.46], [3.08, 6.42, 10.44], [1.02, 1.76, 10.55], [7.18, 6.41, 10.44], [1.03, 4.37, 11.17], [7.22, 0.0, 11.44], [3.05, 0.01, 11.44], [5.13, 4.68, 11.38], [3.2, 2.89, 12.32], [7.06, 2.9, 12.32], [5.13, 7.36, 12.32], [1.03, 8.09, 13.18], [5.14, 0.8, 13.08], [2.58, 5.57, 13.13], [7.7, 5.58, 13.14], [7.67, 1.01, 14.16], [2.61, 1.01, 14.17], [5.14, 5.4, 14.17], [1.03, 3.37, 14.27], [5.13, 2.78, 14.92], [7.03, 7.51, 14.94], [3.24, 7.51, 14.95], [5.13, 0.15, 15.89], [3.04, 4.61, 15.8], [7.23, 4.61, 15.81], [1.03, 9.08, 16.06], [7.23, 1.9, 16.78], [1.03, 6.4, 16.67], [3.04, 1.9, 16.79], [5.14, 6.46, 16.8], [1.03, 3.69, 17.62], [5.13, 3.7, 17.65], [7.14, 8.29, 17.73], [3.12, 8.29, 17.74], [3.06, 5.52, 18.57], [5.13, 0.97, 18.65], [7.2, 5.52, 18.58], [1.03, 0.96, 18.67], [7.19, 2.78, 19.51], [3.08, 2.78, 19.53], [1.02, 7.36, 19.49], [5.14, 7.36, 19.55], [5.13, 4.6, 20.41], [1.03, 4.6, 20.41], [7.18, 0.03, 20.48], [3.08, 0.03, 20.48], [3.07, 6.44, 21.31], [5.13, 1.86, 21.4], [7.19, 6.44, 21.37], [1.03, 1.86, 21.4], [7.18, 3.67, 22.23], [3.08, 3.67, 22.29], [1.02, 8.28, 22.27], [5.14, 8.28, 22.29], [5.09, 5.52, 23.15], [1.07, 5.51, 23.15], [3.08, 0.94, 23.23], [7.18, 0.96, 23.26], [3.08, 7.33, 24.07], [5.19, 2.75, 24.18], [7.19, 7.41, 24.17], [0.97, 2.75, 24.19], [7.18, 4.73, 24.81], [1.0, 9.18, 25.02], [5.16, 9.18, 25.02], [3.08, 4.5, 25.05], [1.02, 6.62, 11.54]], "top_of_the_easiest_route_A": [[0.47, 8.31, 0.43], [5.67, 8.31, 0.44], [3.07, 3.77, 0.56], [7.18, 5.92, 0.77], [3.08, 6.4, 1.29], [1.12, 1.72, 1.3], [5.04, 1.73, 1.3], [5.04, 6.32, 25.95], [1.12, 6.31, 25.95], [3.08, 1.81, 25.96], [7.18, 1.33, 26.48], [3.07, 8.36, 26.69], [5.67, 3.72, 26.81], [0.47, 3.72, 26.82], [3.07, 9.09, 2.2], [5.15, 4.59, 2.22], [0.99, 4.59, 2.22], [7.18, 0.13, 2.44], [0.96, 7.33, 3.06], [7.18, 2.82, 3.06], [5.17, 7.33, 3.08], [3.07, 2.73, 3.17], [7.17, 5.54, 3.98], [3.06, 5.52, 4.01], [1.06, 0.91, 4.09], [5.07, 0.91, 4.1], [5.13, 3.68, 4.94], [3.06, 8.24, 4.96], [1.0, 3.68, 4.95], [7.16, 8.25, 5.03], [1.01, 6.44, 5.84], [5.11, 6.43, 5.86], [7.17, 1.83, 5.85], [3.05, 1.84, 5.92], [3.06, 4.61, 6.75], [7.15, 4.61, 6.75], [1.01, 9.16, 6.83], [5.09, 9.16, 6.84], [5.11, 2.76, 7.66], [3.05, 7.34, 7.74], [0.98, 2.76, 7.71], [7.15, 7.34, 7.76], [0.99, 5.53, 8.55], [5.11, 5.54, 8.64], [7.15, 0.9, 8.62], [3.02, 0.91, 8.65], [3.08, 3.68, 9.46], [7.1, 3.68, 9.48], [5.1, 8.23, 9.6], [0.97, 8.22, 9.61], [5.11, 1.85, 10.39], [2.99, 6.44, 10.54], [0.92, 1.78, 10.48], [7.2, 6.45, 10.6], [0.97, 4.5, 11.12], [7.17, -0.0, 11.4], [3.01, -0.01, 11.35], [5.12, 4.7, 11.32], [2.9, 2.74, 12.15], [7.1, 2.88, 12.3], [5.06, 7.42, 12.38], [1.04, 7.77, 12.79], [5.09, 0.91, 13.05], [2.57, 5.35, 13.19], [7.86, 5.4, 13.29], [7.72, 0.84, 14.04], [2.51, 0.8, 14.04], [5.22, 5.45, 14.23], [1.03, 3.17, 14.56], [5.29, 2.75, 15.06], [7.13, 7.44, 14.93], [3.17, 7.41, 14.91], [5.15, 0.05, 15.82], [3.11, 4.59, 15.9], [7.26, 4.62, 15.96], [1.04, 9.04, 16.08], [7.29, 1.82, 16.74], [1.08, 6.37, 16.73], [3.05, 1.83, 16.68], [5.17, 6.46, 16.83], [1.08, 3.63, 17.65], [5.16, 3.66, 17.72], [7.18, 8.25, 17.75], [3.15, 8.26, 17.73], [3.1, 5.5, 18.62], [5.16, 0.92, 18.59], [7.23, 5.5, 18.66], [1.07, 0.92, 18.68], [7.22, 2.74, 19.51], [3.11, 2.74, 19.51], [1.05, 7.34, 19.52], [5.16, 7.34, 19.57], [5.15, 4.58, 20.44], [1.06, 4.57, 20.43], [7.2, 0.01, 20.48], [3.11, 0.0, 20.48], [3.09, 6.43, 21.34], [5.16, 1.84, 21.38], [7.21, 6.43, 21.4], [1.05, 1.84, 21.4], [7.2, 3.65, 22.22], [3.1, 3.64, 22.29], [1.03, 8.27, 22.28], [5.16, 8.27, 22.31], [5.1, 5.51, 23.16], [1.09, 5.5, 23.16], [3.1, 0.92, 23.23], [7.2, 0.94, 23.26], [3.08, 7.32, 24.08], [5.2, 2.73, 24.17], [7.2, 7.4, 24.2], [0.98, 2.74, 24.19], [7.19, 4.72, 24.81], [1.0, 9.18, 25.02], [5.16, 9.17, 25.03], [3.09, 4.5, 25.05], [4.62, 3.59, 13.16]]}, "run_times": ["search for forms and paths on the learned potential PET-MAD, 21 runs (108 to 117 atoms): 1 to 361 s each on 8 vCPUs (AMD EPYC, AMD EPYC 9755, Intel Xeon).", "search for forms and paths on the learned potential PET-MAD, 2 runs (116 to 117 atoms): 20 to 4,700 s each on 16 vCPUs (AMD EPYC, AMD EPYC 9755).", "force constants on the learned potential PET-MAD, from which DFT's optimiser starts, 22 runs (116 to 117 atoms): 31 to 125 s each on 8 vCPUs (AMD EPYC, AMD EPYC 9755, Intel Xeon).", "r²SCAN relaxations of forms, paths and saddles in the DFT code, 31 runs (116 to 117 atoms): 13 to 169 s each on one H100.", "r²SCAN single point, with a search for lower electronic states, in the DFT code, 32 runs (108 to 117 atoms): 37 to 61 s each on one H100.", "PBEsol stresses of the perfect crystal, for its lattice, in the DFT code (1 atoms): 7 s on 16 vCPUs (AMD EPYC).", "PBEsol single point, with a search for lower electronic states, in the DFT code, 18 runs (108 to 117 atoms): 22 to 28 s each on one H100.", "RPBE stresses of the perfect crystal, for its lattice, in the DFT code (1 atoms): 5 s on 16 vCPUs (AMD EPYC).", "RPBE single point, with a search for lower electronic states, in the DFT code, 17 runs (108 to 117 atoms): 16 to 30 s each on one H100.", "r²SCAN relaxations of forms, paths and saddles in the DFT code, 4 runs (108 to 109 atoms): 230 to 761 s each on 8 vCPUs (AMD EPYC 9755, Intel Xeon).", "r²SCAN single point, with a search for lower electronic states, in the DFT code (108 atoms): 172 s on 16 vCPUs (AMD EPYC).", "RPBE single point, with a search for lower electronic states, in the DFT code (108 atoms): 16 s on one H200."]}